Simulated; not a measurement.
{"series": "Adsorption of fluorinating gases on bare bixbyite Y₂O₃(111)", "what_changes": "the gas", "about": "These values are gathered from the members' own records, and the series may have further members that aren't given here. A pair of members is compared in the methods that have both. The methods disagree on it if two put it in opposite orders, each by more than any stated margin, and it's otherwise too close to tell if one is within that margin. Signs are counted likewise. A percentage is null where the mean size is within the margin. Agreement between methods doesn't show that they're right.", "quantities": [{"quantity": "adsorption energy, in eV", "methods_and_checks": ["Plane-wave PAW DFT, with one adsorbate in a periodic slab's cell. A learned potential proposed the poses, r²SCAN+rVV10 relaxed the best, and the other functionals took its lowest structure, which they relaxed again on metals and left as it was elsewhere, so another form may be lower in them. Each value is for the lowest structure found in which the adsorbate stays whole, counted from the clean slab and the free adsorbate, and is negative for binding. A member that reacted in every start, or in effect in its lowest structure, is missing. Reactions weren't searched for and no barrier was calculated, so a member with no remark on a lower product may be only metastable too. Members can also differ in their cell, as each one's coverage shows, and unlike surfaces in their slab's thickness and in how fully they're ended."], "members": [{"member": "NF3", "note": "0.5 per nm²; N bonded to the surface's Y at 2.83 Å; the search also met a lower product of a reaction, at -6.41 eV in r²SCAN+rVV10; its class is unchecked against measurements", "r²SCAN+rVV10": -0.51, "rev-vdW-DF2": -0.37, "RPBE-D3": -0.21, "HSE06-D3": -0.37, "ωB97M-V": -0.47}, {"member": "SF6", "note": "0.5 per nm²; F bonded to the surface's Y at 2.78 Å; the search also met a lower product of a reaction, at -1.75 eV in r²SCAN+rVV10; its class is unchecked against measurements", "r²SCAN+rVV10": -0.49, "rev-vdW-DF2": -0.35, "RPBE-D3": -0.28, "HSE06-D3": -0.45, "ωB97M-V": -0.46}, {"member": "XeF2", "note": "0.5 per nm²; F bonded to the surface's Y at 2.53 Å; the search also met a lower product of a reaction, at -4.45 eV in r²SCAN+rVV10; its class is unchecked against measurements", "r²SCAN+rVV10": -0.52, "rev-vdW-DF2": -0.4, "RPBE-D3": -0.31, "HSE06-D3": -0.48, "ωB97M-V": -0.48}], "agreement": {"margin": 0.05, "all methods": {"on_each_member's_sign": {"agree": 3, "disagree": 0}, "on_each_pair's_order": {"agree": 0, "disagree": 0, "too_close_to_tell": 3}}, "rev-vdW-DF2 against r²SCAN+rVV10": {"on_each_member's_sign": {"agree": 3, "disagree": 0}, "on_each_pair's_order": {"agree": 0, "disagree": 0, "too_close_to_tell": 3}, "mean_difference": 0.133, "mean_absolute_difference_as_percent_of_the_mean_size": 26.3, "mean_absolute_difference_in_changes_between_members_as_percent_of_their_mean_size": null}, "RPBE-D3 against r²SCAN+rVV10": {"on_each_member's_sign": {"agree": 3, "disagree": 0}, "on_each_pair's_order": {"agree": 0, "disagree": 0, "too_close_to_tell": 3}, "mean_difference": 0.24, "mean_absolute_difference_as_percent_of_the_mean_size": 47.4, "mean_absolute_difference_in_changes_between_members_as_percent_of_their_mean_size": null}, "HSE06-D3 against r²SCAN+rVV10": {"on_each_member's_sign": {"agree": 3, "disagree": 0}, "on_each_pair's_order": {"agree": 0, "disagree": 0, "too_close_to_tell": 3}, "mean_difference": 0.0733, "mean_absolute_difference_as_percent_of_the_mean_size": 14.5, "mean_absolute_difference_in_changes_between_members_as_percent_of_their_mean_size": null}, "ωB97M-V against r²SCAN+rVV10": {"on_each_member's_sign": {"agree": 3, "disagree": 0}, "on_each_pair's_order": {"agree": 0, "disagree": 0, "too_close_to_tell": 3}, "mean_difference": 0.0367, "mean_absolute_difference_as_percent_of_the_mean_size": 7.2, "mean_absolute_difference_in_changes_between_members_as_percent_of_their_mean_size": null}}}]}